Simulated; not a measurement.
{"material": "P6₃/mmc Sc₂O₂S(0001) on R3m InSe(0001)", "family": "junctions of semiconductors and insulators", "design": {"substrate": "InSe R3m", "film": "Sc2O2S", "fit": 1}, "method": "One abrupt interface between two stoichiometric slabs in vacuum, at 0 K, with the film strained to the substrate. Indices are on the axes of each space group's standard setting. Each crystal was relaxed beforehand in r²SCAN+rVV10 in VASP. The learned potential PET-MAD ranked its faces and endings, and with D3 chose the arrangement, and but for magnetic metals and some other magnets set the film's thinning and inner displacements and each slab's far face, which DFT holds as they are. r²SCAN+rVV10 in our DFT code (PAW, 480 eV, dipole correction) relaxed up to 6 Å on each side of the interface, and the same atoms of each slab alone, for up to three pairs of endings. The values are those of the pair with the highest work of separation less the cost of its two cuts, which is the potential's less what the bare slabs gain in DFT. Band edges are those of the unstrained bulk crystals in HSE06, plus any spin–orbit shift from r²SCAN in VASP, lined up by the atoms' potentials in each slab's middle, and followed to the interface along any field there.", "check_against_measurements": {"summary": "The valence offsets were compared with published measurements on 103 pairs, whatever face was measured, and the conduction offsets on 40, many of them derived from measured gaps. They were 0.91 and 0.93 eV off (root mean square). Half of the valence offsets were within 0.38 eV, but 19 missed by over 1 eV, and the worst by 3.9 eV. Sorted afterwards, those with a face that is said to be made neutral by a partly filled plane, or with a warning of a field, did no better than predicting no change, and those with a gap of over 6 eV were about 1.2 eV off. The work and the dipole are unchecked. About a fifth of the library was added after this comparison: most of its magnets, ordered alloys and semimetals, every crystal of over 24 atoms, and those with Pr, Nd or a noble gas.", "properties": {"valence offset": {"bar": "missed, with a mean error in a change of 0.92 eV, against a bar of 0.35 and 1.76 for predicting no change", "least_change_taken_as_resolved": "0.95 eV"}, "conduction offset": {"bar": "missed, with a mean error in a change of 0.70 eV, against a bar of 0.35 and 1.42 for predicting no change", "least_change_taken_as_resolved": "0.95 eV"}}}, "known_limit": "Our DFT code often warns that a k-mesh, which is shifted off Γ, lacks the crystal's symmetry. For 107 bulk crystals with that warning, the HSE06 gaps were within 0.1 eV of VASP's. Its effect on the slabs is untested.", "warnings": ["Nothing tests how far the two crystals would react in time, or whether this interface could be grown. Other faces, endings or oxygen contents can give very different values."], "substrate": {"formula": "InSe", "space_group": "R3m", "lattice_lengths_A": [4.022, 4.022, 25.297], "face": "(0001)", "cells_in_the_ending": 1, "outer_planes_before_relaxing": "Se, In at 1.3 Å", "on_the_relaxed_bare_face": "each element's outermost atom lies at a depth of 0.0 Å for Se and 1.3 Å for In", "hse06_gap_eV": 1.12, "r2scan_rvv10_gap_without_spin_orbit_coupling_eV": 0.8, "spin_orbit_coupling_included": true, "bare_ionisation_energy_eV": 5.68, "bare_electron_affinity_eV": 4.55}, "film": {"formula": "Sc2O2S", "space_group": "P6_3/mmc", "lattice_lengths_A": [3.527, 3.527, 12.538], "face": "(0001)", "cells_in_the_ending": 1, "outer_planes_before_relaxing": "O, Sc at 0.5 Å, S at 2.3 Å", "on_the_relaxed_bare_face": "each element's outermost atom lies at a depth of 0.0 Å for O, 0.6 Å for Sc and 2.4 Å for S", "note": "The lattice lengths are the unstrained crystal's, and the bare levels the strained film's.", "hse06_gap_eV": 3.24, "r2scan_rvv10_gap_without_spin_orbit_coupling_eV": 2.39, "spin_orbit_coupling_included": false, "bare_ionisation_energy_eV": 6.05, "bare_electron_affinity_eV": 2.81}, "fit": "4 cells of Sc₂O₂S(0001) on 3 of InSe(0001), with [2-1-10] along [10-10], in 42.0 Å² and 96 atoms; the film is strained by −1.2% and −1.2% in the plane and +1.0% along its normal", "values": {"valence_offset_eV": -0.28, "conduction_offset_eV": 1.84, "work_of_separation_J_per_m2": 0.26, "shortest_distance_across_A": 3.22, "interface_dipole_eV": 0.09, "alignment": "straddling (type I), with the lower conduction edge in InSe and the higher valence edge in InSe"}, "standard_errors": {}, "definitions": {"valence_offset_eV": "The film's valence edge less the substrate's.", "conduction_offset_eV": "The film's conduction edge less the substrate's.", "work_of_separation_J_per_m2": "The energy to part the interface into two relaxed slabs, with the film still strained.", "shortest_distance_across_A": "The shortest distance between an atom of the substrate and one of the film.", "interface_dipole_eV": "How far joining raises the film's levels against the substrate's, from where a common vacuum level puts them."}, "search": ["the learned potential PET-MAD, with D3's dispersion, relaxed 32 placings, and has a work of separation of 0.32 J/m² for this one", "InSe ends, before relaxing and in one cell of its face, in Se, In at 1.3 Å", "Sc₂O₂S ends, before relaxing and in one cell of its face, in O, Sc at 0.5 Å, S at 2.3 Å"], "other_endings": [], "bonding": "shortest distance across 3.22 Å (O–Se, the film's atom first); contacts within 1.17 times their covalent radii and 0.7 Å of both atoms' shortest: none", "structure": {"cell_A": [[0.0, 6.966, 0.0], [-6.033, -3.483, 0.0], [0.0, 0.0, 56.0]], "symbols": "Se In In Se Se In In Se Se In In Se Se In In Se Se In In Se Se In In Se Se In In Se Se In In Se Se In In Se O Sc S Sc O O Sc S Sc O O Sc S Sc O O Sc S Sc O O Sc S Sc O O Sc S Sc O O Sc S Sc O O Sc S Sc O O Sc S Sc O O Sc S Sc O O Sc S Sc O O Sc S Sc O", "substrate_atoms": 36, "positions_from_the_learned_potential_A": [[-2.01, 3.49, 6.7], [-4.02, 2.33, 7.98], [-4.02, 2.32, 10.77], [-0.0, 0.0, 12.04], [-4.02, 2.32, 15.15], [-2.01, 1.16, 16.42], [-2.01, 1.16, 19.2], [-4.02, 2.32, 20.48], [-2.01, 1.16, 23.58], [-4.02, -0.0, 24.84], [-6.03, -3.48, 27.66], [-2.04, 1.16, 28.9], [-4.02, 0.01, 6.7], [-6.03, -1.15, 7.98], [-0.0, 2.32, 10.77], [-2.01, 3.48, 12.04], [-0.0, 2.32, 15.15], [-4.02, -2.32, 16.42], [-4.02, -2.32, 19.2], [0.0, 2.32, 20.48], [-4.02, -2.32, 23.58], [-0.0, 0.0, 24.86], [-2.02, 3.49, 27.65], [-4.02, -2.3, 28.93], [-6.03, -3.48, 6.7], [-2.01, -1.15, 7.98], [-2.01, -1.16, 10.77], [-4.02, 0.0, 12.04], [-2.01, -1.16, 15.15], [-6.03, 1.16, 16.42], [0.0, 4.64, 19.2], [-2.01, -1.16, 20.48], [-0.0, 4.64, 23.58], [-2.01, 3.48, 24.85], [-4.03, -0.0, 27.62], [-6.02, 1.15, 28.9], [-4.07, 2.97, 49.3], [-3.07, 1.23, 48.7], [-5.08, 1.22, 46.91], [-3.07, 1.23, 45.11], [-4.07, 2.97, 44.58], [-3.06, 1.23, 42.94], [-4.07, 2.97, 42.4], [-5.07, 1.23, 40.6], [-4.07, 2.97, 38.79], [-3.06, 1.23, 38.26], [-4.07, 2.97, 36.62], [-3.06, 1.23, 36.09], [-5.07, 1.22, 34.29], [-3.05, 1.23, 32.49], [-4.07, 2.95, 31.91], [-4.07, -0.51, 49.3], [-3.07, 4.71, 48.7], [-5.08, -2.26, 46.91], [-3.07, 4.71, 45.11], [-4.07, -0.51, 44.58], [-3.06, 4.71, 42.94], [-4.07, -0.51, 42.4], [-5.07, -2.25, 40.6], [-4.07, -0.51, 38.79], [-3.06, 4.71, 38.26], [-4.07, -0.51, 36.62], [-3.06, 4.71, 36.09], [-5.07, -2.26, 34.29], [-3.08, 4.71, 32.49], [-4.07, -0.5, 31.91], [-1.06, 4.71, 49.3], [-0.05, 2.97, 48.7], [-2.06, 2.97, 46.91], [-0.05, 2.97, 45.11], [-1.05, 4.71, 44.58], [-0.04, 2.97, 42.94], [-1.05, 4.71, 42.4], [-2.05, 2.97, 40.6], [-1.05, 4.71, 38.79], [-0.04, 2.97, 38.26], [-1.05, 4.71, 36.62], [-0.05, 2.97, 36.09], [-2.06, 2.96, 34.29], [-0.04, 2.97, 32.52], [-1.08, 4.71, 31.93], [-1.06, 1.23, 49.3], [-0.05, 6.45, 48.7], [-2.06, -0.52, 46.91], [-0.05, 6.45, 45.11], [-1.05, 1.23, 44.58], [-0.04, 6.45, 42.94], [-1.05, 1.23, 42.4], [-2.05, -0.51, 40.6], [-1.05, 1.23, 38.79], [-0.04, 6.45, 38.26], [-1.05, 1.23, 36.62], [-0.05, 6.45, 36.09], [-2.06, -0.52, 34.29], [-0.05, 6.44, 32.52], [-1.02, 1.23, 31.94]], "relaxed_positions_A": [[-2.01, 3.49, 6.7], [-4.02, 2.33, 7.98], [-4.02, 2.32, 10.77], [0.0, 0.0, 12.04], [-4.02, 2.32, 15.15], [-2.01, 1.16, 16.42], [-2.01, 1.16, 19.2], [-4.02, 2.32, 20.48], [-2.01, 1.16, 23.58], [-4.02, -0.0, 24.84], [-6.03, -3.48, 27.64], [-2.04, 1.16, 28.89], [-4.02, 0.01, 6.7], [-6.03, -1.15, 7.98], [0.0, 2.32, 10.77], [-2.01, 3.48, 12.04], [0.0, 2.32, 15.15], [-4.02, -2.32, 16.42], [-4.02, -2.32, 19.2], [0.0, 2.32, 20.48], [-4.02, -2.32, 23.58], [0.0, 0.0, 24.85], [-2.02, 3.49, 27.63], [-4.02, -2.31, 28.91], [-6.03, -3.48, 6.7], [-2.01, -1.15, 7.98], [-2.01, -1.16, 10.77], [-4.02, 0.0, 12.04], [-2.01, -1.16, 15.15], [-6.03, 1.16, 16.42], [0.0, 4.64, 19.2], [-2.01, -1.16, 20.48], [0.0, 4.64, 23.58], [-2.01, 3.48, 24.85], [-4.03, -0.0, 27.61], [-6.02, 1.15, 28.89], [-4.07, 2.97, 49.31], [-3.07, 1.23, 48.71], [-5.08, 1.22, 46.92], [-3.07, 1.22, 45.12], [-4.07, 2.97, 44.59], [-3.06, 1.23, 42.95], [-4.07, 2.97, 42.41], [-5.07, 1.23, 40.61], [-4.07, 2.97, 38.8], [-3.06, 1.23, 38.27], [-4.07, 2.97, 36.63], [-3.06, 1.23, 36.09], [-5.07, 1.23, 34.3], [-3.06, 1.23, 32.49], [-4.07, 2.95, 31.92], [-4.07, -0.52, 49.31], [-3.07, 4.71, 48.71], [-5.08, -2.26, 46.92], [-3.07, 4.71, 45.12], [-4.07, -0.52, 44.59], [-3.06, 4.71, 42.95], [-4.07, -0.52, 42.41], [-5.07, -2.26, 40.61], [-4.07, -0.51, 38.8], [-3.06, 4.71, 38.27], [-4.07, -0.51, 36.63], [-3.06, 4.71, 36.09], [-5.07, -2.26, 34.3], [-3.07, 4.71, 32.49], [-4.07, -0.5, 31.92], [-1.06, 4.71, 49.31], [-0.05, 2.97, 48.71], [-2.06, 2.96, 46.92], [-0.05, 2.97, 45.12], [-1.06, 4.71, 44.59], [-0.05, 2.97, 42.95], [-1.05, 4.71, 42.41], [-2.06, 2.97, 40.61], [-1.05, 4.71, 38.8], [-0.05, 2.97, 38.27], [-1.05, 4.71, 36.63], [-0.05, 2.97, 36.1], [-2.06, 2.97, 34.3], [-0.04, 2.97, 32.51], [-1.07, 4.71, 31.94], [-1.06, 1.23, 49.31], [-0.05, 6.45, 48.71], [-2.06, -0.52, 46.92], [-0.05, 6.45, 45.12], [-1.06, 1.23, 44.59], [-0.05, 6.45, 42.95], [-1.05, 1.23, 42.41], [-2.06, -0.51, 40.61], [-1.05, 1.23, 38.8], [-0.05, 6.45, 38.27], [-1.05, 1.23, 36.63], [-0.05, 6.45, 36.1], [-2.06, -0.51, 34.3], [-0.05, 6.45, 32.52], [-1.02, 1.23, 31.94]], "largest_force_eV_per_A": 0.037}, "run_times": ["structure search with the learned potential PET-MAD and D3 (96 atoms): 153 s on 16 vCPUs (AMD EPYC).", "r²SCAN+rVV10 potentials and edges of a bulk crystal in our DFT code, 2 runs (4 to 10 atoms): 7 to 8 s each on 16 vCPUs (Intel Xeon).", "HSE06 band edges of a bulk crystal in our DFT code, 2 runs (4 to 10 atoms): 10 to 13 s each on 16 vCPUs (AMD EPYC).", "r²SCAN+rVV10 relaxation of a slab in our DFT code, 3 runs (36 to 96 atoms): 31 to 251 s each on 16 vCPUs (AMD EPYC).", "r²SCAN+rVV10 single point of a slab in our DFT code, 3 runs (36 to 96 atoms): 22 to 131 s each on 16 vCPUs (AMD EPYC, Intel Xeon)."]}